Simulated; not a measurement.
{"series": "Thermal ALD on Mo(111) from Mo(CH2CHCH2)Cp(CO)2", "what_changes": "the co-reactant", "about": "These values are gathered from the members' own records, and the series may have further members that aren't given here. A pair of members is compared in the methods that have both. The methods disagree on it if two put it in opposite orders, each by more than any stated margin, and it's otherwise too close to tell if one is within that margin. Signs are counted likewise. A percentage is null where the mean size is within the margin. Agreement between methods doesn't show that they're right.", "quantities": [{"quantity": "the lowest temperature at which the film grows, limited or not, in K", "methods_and_checks": ["Our own mean-field simulations of thermal ALD on one face of the film, every 25 °C from 50 to 650 °C, with rate constants from plane-wave DFT: rev-vdW-DF2's structures and vibrations, and each functional's single points. Doses are 10 Pa of the precursor for 2 s and 100 Pa of each co-reactant for 10 s. optB88-vdW is close kin to rev-vdW-DF2, and RPBE has no dispersion, which can give a molecule a false barrier to landing. The model has only the film's own surface and buries free carbon only where a quantity says so, so it can miss the decomposition that ends a real window. It assumes that by-products never return, so that an uphill cycle can run, that a dose of Si or B limits itself, and that just one layer of a compound film can react in a cycle, and mixes freely. It also assumes that H and a co-reactant's own species don't crowd the precursor's, though in DFT's layers they do. Many windows rest on that, so a note gives rev-vdW-DF2's value with shared crowding where it differs. Each cycle has its own list of steps, whose choice can change a carbon-bearing precursor's growth hundreds of times, and decide whether there is any. A full layer can jam, since a step's products need their whole size in it, which can give a false lack of growth. Growth can be very sensitive to those sizes: making one residue 7% smaller cut one cycle's a hundredfold, and giving fragments that differ only in H their own sizes, in place of one, moved some onsets by over 200 K, in several functionals alike. Growth counts as the film's where it's near its composition, the precursor doesn't go on depositing with its residues, and no one foreign solid stays favoured, with over one atom a nm² of its foreign elements on the face, through all the doses (in unlimited growth, the precursor's) of the last cycle, or of most of the last ones where they swing. One usually is after some dose, so a real film may be impure. Growth doesn't count as self-limited where a longer dose of the precursor, or of a co-reactant with Al or Zn, was found to raise the deposit steeply, to several layers. All four functionals put every checked deposition from a halide, a carbonyl or RuO4 too far uphill, by about half of its enthalpy's mean size, so a lack of growth, or etching, may be false even where they agree. This model missed our pass mark against published processes (70% of each outcome right, and temperatures within 50 K, better than guessing their median and 75% in order). So did an earlier version, whose cases guided its changes. It ran at its own doses, on flat faces, and is fitted to no case, but wasn't built blind to any. Growth counted, self-limited or not, at any temperature that the paper tried, unless one foreign solid stayed favoured. The figures are rev-vdW-DF2's. Its new cases are too few for a pass. Of 6 processes that grew the metal, it grew it in 3, but all of those are just old cases with one more dose. In 6 that grew an oxide or a nitride, it grew no metal, but nothing else either. For 7 precursors, its temperatures of decomposition were a mean 219 K from the published ones (42% of the absolute temperature; +162 K with its sign), or 120 K (23%; +40 K) if their carbon can become graphite, against 85 K for guessing their median. Many of the published ones are only upper bounds, and one is disputed. On the old cases, which are no test of the changes, it grew the metal in 19 of the 24 that did (RPBE in 4, and rev-vdW-DF2 in 2 if every adsorbate crowds every other), and wrongly in 3 of the 11 that didn't. It was off by 78 K (16%; +58 K) in 18 lowest reported temperatures of growth, against 47 K for guessing, and by 267 K (50%; +255 K) in 8 of decomposition, or 126 K (24%; +37 K) with graphite, against 86 K. Temperatures outside 50 to 650 °C count as those ends, and without graphite 9 of the 15 precursors didn't decompose below 650 °C. Most of the processes that grew the metal burn the ligands of Ru, Rh or Ir, and none confirms the model's growth from a chloride, or of a silicide or an aluminide. The model also missed our pass mark on published processes for Co, Cu, Ni, Pt, W and four nitrides, with no silicide or aluminide among them. They were listed beforehand, but the model was then changed after runs on closely related cycles, and a few weren't calculated. In rev-vdW-DF2 it grew the metal in 13 of 15 that did (7 if every adsorbate crowds every other, and 4 in RPBE), though two of those were only a Cu precursor's own decomposition. The count stayed at 13 until more of nitrogen's steps were added, which made it 14, but that came after these results had been seen, so the gain is no test. It grew the metal in just 2 of 12 more that had been set aside as poorer tests. It grew a conducting nitride in 2 of 10 that did, and only from 450 °C. Of 28 that gave an oxide, another nitride or nothing, it wrongly grew the conductor in 11 (4 with that crowding), and nothing in 14. With O₂ or O₃ as the only co-reactant, all 12 processes of Co, Cu, Ni and W really gave oxides, but it gave the metal in 7. It was off by a mean 122 K (23% of the absolute temperature; +89 K with its sign) in 11 lowest reported temperatures of growth, most of all on the nitrides, against 79 K for guessing their median. In 11 temperatures of decomposition, many only bounds and none on Cu or Ni, it was off by 264 K (51%; +264 K), or 135 K (26%; +84 K) with graphite, against 66 K. Those figures count as 650 °C the 2 that didn't grow below that, and the 7 that didn't decompose (1 with graphite)."], "members": [{"member": "CH3OH", "note": "None up to 923 K in rev-vdW-DF2, r²SCAN+rVV10, optB88-vdW and RPBE. As the precursor lands, a ligand already lets go of much of its hold on the metal, so its binding includes that, and its first barriers aren't those of the whole molecule. Whether a search finds such a form is partly chance, and can make similar precursors' binding differ by over 2 eV. The precursor's carbon has no sink in the model's main runs, so any that stays shuts the face, and limits the growth by assumption. A lack of deposition by the precursor alone, or a window's upper end, is therefore no sign that it's stable. In the other limit, if its carbon can also become graphite with no barrier, which may be too easy, the precursor alone first goes on depositing at 150 °C in rev-vdW-DF2. Only bare C atoms and chains become graphite, so any other fragments can jam the face, and delay that by over 100 K."}, {"member": "H2", "note": "None up to 923 K in rev-vdW-DF2, r²SCAN+rVV10, optB88-vdW and RPBE. As the precursor lands, a ligand already lets go of much of its hold on the metal, so its binding includes that, and its first barriers aren't those of the whole molecule. Whether a search finds such a form is partly chance, and can make similar precursors' binding differ by over 2 eV. The precursor's carbon has no sink in the model's main runs, so any that stays shuts the face, and limits the growth by assumption. A lack of deposition by the precursor alone, or a window's upper end, is therefore no sign that it's stable. In the other limit, if its carbon can also become graphite with no barrier, which may be too easy, the precursor alone first goes on depositing at 150 °C in rev-vdW-DF2. Only bare C atoms and chains become graphite, so any other fragments can jam the face, and delay that by over 100 K."}, {"member": "H2O", "note": "With shared crowding, none. The cycles already deposit from 448 K in rev-vdW-DF2 (solid MoO2), 473 K in r²SCAN+rVV10 (solid MoO2), 448 K in optB88-vdW (solid MoO2) and 498 K in RPBE (solid Mo2C), and only the favouring of that solid keeps this from counting. How much of it would form wasn't calculated. At 375 °C rev-vdW-DF2 favours solid C after Mo(CH2CHCH2)Cp(CO)2, by 0.48 eV an atom; and MoO2 after H2O, by 0.63 eV an atom. The model keeps such atoms on top, for another dose to remove, so a real film may be less pure, or that solid. As the precursor lands, a ligand already lets go of much of its hold on the metal, so its binding includes that, and its first barriers aren't those of the whole molecule. Whether a search finds such a form is partly chance, and can make similar precursors' binding differ by over 2 eV. The precursor's carbon has no sink in the model's main runs, so any that stays shuts the face, and limits the growth by assumption. A lack of deposition by the precursor alone, or a window's upper end, is therefore no sign that it's stable. In the other limit, if its carbon can also become graphite with no barrier, which may be too easy, the precursor alone first goes on depositing at 150 °C in rev-vdW-DF2. Only bare C atoms and chains become graphite, so any other fragments can jam the face, and delay that by over 100 K. At 150 to 200 °C in rev-vdW-DF2; 175 to 225 °C in r²SCAN+rVV10; 175 °C in optB88-vdW the cycles don't settle, but swing, and their mean is given. Such swings need the model's uniform layer, and may not be real. Near or below the simulated amounts of O*, DFT's layers rebuild the face or react, so their saturation is unsure, and a real face may go on reacting.", "rev-vdW-DF2": 598.0, "r²SCAN+rVV10": 648.0, "optB88-vdW": 598.0, "RPBE": 548.0}, {"member": "HCOOH", "note": "With shared crowding, none. The cycles already deposit from 473 K in rev-vdW-DF2 (solid MoC), 498 K in r²SCAN+rVV10 (solid MoO2), 448 K in optB88-vdW (solid MoO2) and 473 K in RPBE (solid Mo2C), and only the favouring of that solid keeps this from counting. How much of it would form wasn't calculated. As the precursor lands, a ligand already lets go of much of its hold on the metal, so its binding includes that, and its first barriers aren't those of the whole molecule. Whether a search finds such a form is partly chance, and can make similar precursors' binding differ by over 2 eV. The precursor's carbon has no sink in the model's main runs, so any that stays shuts the face, and limits the growth by assumption. A lack of deposition by the precursor alone, or a window's upper end, is therefore no sign that it's stable. In the other limit, if its carbon can also become graphite with no barrier, which may be too easy, the precursor alone first goes on depositing at 150 °C in rev-vdW-DF2. Only bare C atoms and chains become graphite, so any other fragments can jam the face, and delay that by over 100 K. At 175 to 200 °C in rev-vdW-DF2; 200 to 275 °C in r²SCAN+rVV10; 175 °C in optB88-vdW the cycles don't settle, but swing, and their mean is given. Such swings need the model's uniform layer, and may not be real. Near or below the simulated amounts of O*, DFT's layers rebuild the face or react, so their saturation is unsure, and a real face may go on reacting.", "rev-vdW-DF2": 823.0, "r²SCAN+rVV10": 823.0, "optB88-vdW": 873.0, "RPBE": 673.0}, {"member": "N2H4", "note": "None up to 923 K in rev-vdW-DF2, r²SCAN+rVV10, optB88-vdW and RPBE. The cycles already deposit from 923 K in optB88-vdW (solid Mo2C) and 873 K in RPBE (solid Mo2C), and only the favouring of that solid keeps this from counting. How much of it would form wasn't calculated. As the precursor lands, a ligand already lets go of much of its hold on the metal, so its binding includes that, and its first barriers aren't those of the whole molecule. Whether a search finds such a form is partly chance, and can make similar precursors' binding differ by over 2 eV. The precursor's carbon has no sink in the model's main runs, so any that stays shuts the face, and limits the growth by assumption. A lack of deposition by the precursor alone, or a window's upper end, is therefore no sign that it's stable. In the other limit, if its carbon can also become graphite with no barrier, which may be too easy, the precursor alone first goes on depositing at 150 °C in rev-vdW-DF2. Only bare C atoms and chains become graphite, so any other fragments can jam the face, and delay that by over 100 K. Near or below the simulated amounts of N*, DFT's layers rebuild the face or react, so their saturation is unsure, and a real face may go on reacting."}, {"member": "NH3", "note": "None up to 923 K in rev-vdW-DF2, r²SCAN+rVV10, optB88-vdW and RPBE. As the precursor lands, a ligand already lets go of much of its hold on the metal, so its binding includes that, and its first barriers aren't those of the whole molecule. Whether a search finds such a form is partly chance, and can make similar precursors' binding differ by over 2 eV. The precursor's carbon has no sink in the model's main runs, so any that stays shuts the face, and limits the growth by assumption. A lack of deposition by the precursor alone, or a window's upper end, is therefore no sign that it's stable. In the other limit, if its carbon can also become graphite with no barrier, which may be too easy, the precursor alone first goes on depositing at 150 °C in rev-vdW-DF2. Only bare C atoms and chains become graphite, so any other fragments can jam the face, and delay that by over 100 K. Near or below the simulated amounts of N*, DFT's layers rebuild the face or react, so their saturation is unsure, and a real face may go on reacting."}, {"member": "O2", "note": "With shared crowding, none. The cycles already deposit from 598 K in r²SCAN+rVV10 (solid MoO2) and 548 K in optB88-vdW (solid MoO2), and only the favouring of that solid keeps this from counting. How much of it would form wasn't calculated. At 350 °C rev-vdW-DF2 favours solid C after Mo(CH2CHCH2)Cp(CO)2, by 0.54 eV an atom; and MoO2 after O2, by 1.55 eV an atom. The model keeps such atoms on top, for another dose to remove, so a real film may be less pure, or that solid. With O2 or O3 alone, all 12 checked published processes of Co, Cu, Ni and W gave oxides, which can't grow in these cycles, so the growth of metallic Mo is probably false. As the precursor lands, a ligand already lets go of much of its hold on the metal, so its binding includes that, and its first barriers aren't those of the whole molecule. Whether a search finds such a form is partly chance, and can make similar precursors' binding differ by over 2 eV. The precursor's carbon has no sink in the model's main runs, so any that stays shuts the face, and limits the growth by assumption. A lack of deposition by the precursor alone, or a window's upper end, is therefore no sign that it's stable. In the other limit, if its carbon can also become graphite with no barrier, which may be too easy, the precursor alone first goes on depositing at 150 °C in rev-vdW-DF2. Only bare C atoms and chains become graphite, so any other fragments can jam the face, and delay that by over 100 K. MoO3 leaves as fast as its vapour pressure in the model allows at 625 to 650 °C in rev-vdW-DF2; 300 to 375 °C in RPBE. That rate is an upper bound, and the pressure can be several powers of ten off, so any etching, onset or end of growth there is unsure. Up to 400 °C the film is etched as MoO3 in only some functionals (375 to 400 °C in RPBE), so that may be their error. At 375 °C that gas's vapour pressure is about 1e-15 Pa in rev-vdW-DF2, 1e-18 Pa in r²SCAN+rVV10, 1e-16 Pa in optB88-vdW and 1e-4 Pa in RPBE. Near or below the simulated amounts of O*, DFT's layers rebuild the face or react, so their saturation is unsure, and a real face may go on reacting.", "rev-vdW-DF2": 573.0, "r²SCAN+rVV10": 623.0, "optB88-vdW": 623.0, "RPBE": 573.0}, {"member": "O2 and then H2", "note": "With shared crowding, 898 K. The cycles already deposit from 598 K in r²SCAN+rVV10 (solid MoO2) and 548 K in optB88-vdW (solid MoO2), and only the favouring of that solid keeps this from counting. How much of it would form wasn't calculated. At 350 °C rev-vdW-DF2 favours solid C after Mo(CH2CHCH2)Cp(CO)2, by 0.54 eV an atom; and MoO2 after O2, by 1.55 eV an atom. The model keeps such atoms on top, for another dose to remove, so a real film may be less pure, or that solid. As the precursor lands, a ligand already lets go of much of its hold on the metal, so its binding includes that, and its first barriers aren't those of the whole molecule. Whether a search finds such a form is partly chance, and can make similar precursors' binding differ by over 2 eV. The precursor's carbon has no sink in the model's main runs, so any that stays shuts the face, and limits the growth by assumption. A lack of deposition by the precursor alone, or a window's upper end, is therefore no sign that it's stable. In the other limit, if its carbon can also become graphite with no barrier, which may be too easy, the precursor alone first goes on depositing at 150 °C in rev-vdW-DF2. Only bare C atoms and chains become graphite, so any other fragments can jam the face, and delay that by over 100 K. MoO3 leaves as fast as its vapour pressure in the model allows at 625 to 650 °C in rev-vdW-DF2; 300 to 375 °C in RPBE. That rate is an upper bound, and the pressure can be several powers of ten off, so any etching, onset or end of growth there is unsure. At 325 °C in RPBE the cycles don't settle, but swing, and their mean is given. Such swings need the model's uniform layer, and may not be real. Up to 400 °C the film is etched as MoO3 in only some functionals (350 to 400 °C in RPBE), so that may be their error. At 350 °C that gas's vapour pressure is about 1e-16 Pa in rev-vdW-DF2, 1e-20 Pa in r²SCAN+rVV10, 1e-17 Pa in optB88-vdW and 1e-5 Pa in RPBE. Near or below the simulated amounts of O*, DFT's layers rebuild the face or react, so their saturation is unsure, and a real face may go on reacting.", "rev-vdW-DF2": 573.0, "r²SCAN+rVV10": 623.0, "optB88-vdW": 623.0, "RPBE": 573.0}, {"member": "O3", "note": "With shared crowding, none. The cycles already deposit from 598 K in r²SCAN+rVV10 (solid MoO2) and 548 K in optB88-vdW (solid MoO2), and only the favouring of that solid keeps this from counting. How much of it would form wasn't calculated. At 350 °C rev-vdW-DF2 favours solid C after Mo(CH2CHCH2)Cp(CO)2, by 0.54 eV an atom; and MoO2 after O3, by 1.56 eV an atom. The model keeps such atoms on top, for another dose to remove, so a real film may be less pure, or that solid. With O2 or O3 alone, all 12 checked published processes of Co, Cu, Ni and W gave oxides, which can't grow in these cycles, so the growth of metallic Mo is probably false. As the precursor lands, a ligand already lets go of much of its hold on the metal, so its binding includes that, and its first barriers aren't those of the whole molecule. Whether a search finds such a form is partly chance, and can make similar precursors' binding differ by over 2 eV. The precursor's carbon has no sink in the model's main runs, so any that stays shuts the face, and limits the growth by assumption. A lack of deposition by the precursor alone, or a window's upper end, is therefore no sign that it's stable. In the other limit, if its carbon can also become graphite with no barrier, which may be too easy, the precursor alone first goes on depositing at 150 °C in rev-vdW-DF2. Only bare C atoms and chains become graphite, so any other fragments can jam the face, and delay that by over 100 K. MoO3 leaves as fast as its vapour pressure in the model allows at 625 to 650 °C in rev-vdW-DF2; 300 to 375 °C in RPBE. That rate is an upper bound, and the pressure can be several powers of ten off, so any etching, onset or end of growth there is unsure. Up to 400 °C the film is etched as MoO3 in only some functionals (375 to 400 °C in RPBE), so that may be their error. At 375 °C that gas's vapour pressure is about 1e-15 Pa in rev-vdW-DF2, 1e-18 Pa in r²SCAN+rVV10, 1e-16 Pa in optB88-vdW and 1e-4 Pa in RPBE. Near or below the simulated amounts of O*, DFT's layers rebuild the face or react, so their saturation is unsure, and a real face may go on reacting.", "rev-vdW-DF2": 573.0, "r²SCAN+rVV10": 623.0, "optB88-vdW": 623.0, "RPBE": 573.0}, {"member": "O3 and then H2", "note": "With shared crowding, 898 K. The cycles already deposit from 598 K in r²SCAN+rVV10 (solid MoO2) and 548 K in optB88-vdW (solid MoO2), and only the favouring of that solid keeps this from counting. How much of it would form wasn't calculated. At 350 °C rev-vdW-DF2 favours solid C after Mo(CH2CHCH2)Cp(CO)2, by 0.54 eV an atom; and MoO2 after O3, by 1.56 eV an atom. The model keeps such atoms on top, for another dose to remove, so a real film may be less pure, or that solid. As the precursor lands, a ligand already lets go of much of its hold on the metal, so its binding includes that, and its first barriers aren't those of the whole molecule. Whether a search finds such a form is partly chance, and can make similar precursors' binding differ by over 2 eV. The precursor's carbon has no sink in the model's main runs, so any that stays shuts the face, and limits the growth by assumption. A lack of deposition by the precursor alone, or a window's upper end, is therefore no sign that it's stable. In the other limit, if its carbon can also become graphite with no barrier, which may be too easy, the precursor alone first goes on depositing at 150 °C in rev-vdW-DF2. Only bare C atoms and chains become graphite, so any other fragments can jam the face, and delay that by over 100 K. MoO3 leaves as fast as its vapour pressure in the model allows at 625 to 650 °C in rev-vdW-DF2; 300 to 375 °C in RPBE. That rate is an upper bound, and the pressure can be several powers of ten off, so any etching, onset or end of growth there is unsure. At 325 °C in RPBE the cycles don't settle, but swing, and their mean is given. Such swings need the model's uniform layer, and may not be real. Up to 400 °C the film is etched as MoO3 in only some functionals (350 to 400 °C in RPBE), so that may be their error. At 350 °C that gas's vapour pressure is about 1e-16 Pa in rev-vdW-DF2, 1e-20 Pa in r²SCAN+rVV10, 1e-17 Pa in optB88-vdW and 1e-5 Pa in RPBE. Near or below the simulated amounts of O*, DFT's layers rebuild the face or react, so their saturation is unsure, and a real face may go on reacting.", "rev-vdW-DF2": 573.0, "r²SCAN+rVV10": 623.0, "optB88-vdW": 623.0, "RPBE": 573.0}], "agreement": {"margin": 25.0, "all methods but RPBE": {"on_each_member's_sign": {"agree": 6, "disagree": 0}, "on_each_pair's_order": {"agree": 5, "disagree": 0, "too_close_to_tell": 10}}, "all methods": {"on_each_member's_sign": {"agree": 6, "disagree": 0}, "on_each_pair's_order": {"agree": 5, "disagree": 0, "too_close_to_tell": 10}}, "r²SCAN+rVV10 against rev-vdW-DF2": {"on_each_member's_sign": {"agree": 6, "disagree": 0}, "on_each_pair's_order": {"agree": 5, "disagree": 0, "too_close_to_tell": 10}, "mean_difference": 41.7, "mean_absolute_difference_as_percent_of_the_mean_size": 6.7, "mean_absolute_difference_in_changes_between_members_as_percent_of_their_mean_size": 18.9}, "optB88-vdW against rev-vdW-DF2": {"on_each_member's_sign": {"agree": 6, "disagree": 0}, "on_each_pair's_order": {"agree": 5, "disagree": 0, "too_close_to_tell": 10}, "mean_difference": 41.7, "mean_absolute_difference_as_percent_of_the_mean_size": 6.7, "mean_absolute_difference_in_changes_between_members_as_percent_of_their_mean_size": 18.9}, "RPBE against rev-vdW-DF2": {"on_each_member's_sign": {"agree": 6, "disagree": 0}, "on_each_pair's_order": {"agree": 5, "disagree": 0, "too_close_to_tell": 10}, "mean_difference": -33.3, "mean_absolute_difference_as_percent_of_the_mean_size": 5.4, "mean_absolute_difference_in_changes_between_members_as_percent_of_their_mean_size": 67.9}}}, {"quantity": "the width of the film's window of self-limited growth up to 400 °C, in K (25 for each temperature in it)", "methods_and_checks": ["Our own mean-field simulations of thermal ALD on one face of the film, every 25 °C from 50 to 650 °C, with rate constants from plane-wave DFT: rev-vdW-DF2's structures and vibrations, and each functional's single points. Doses are 10 Pa of the precursor for 2 s and 100 Pa of each co-reactant for 10 s. optB88-vdW is close kin to rev-vdW-DF2, and RPBE has no dispersion, which can give a molecule a false barrier to landing. The model has only the film's own surface and buries free carbon only where a quantity says so, so it can miss the decomposition that ends a real window. It assumes that by-products never return, so that an uphill cycle can run, that a dose of Si or B limits itself, and that just one layer of a compound film can react in a cycle, and mixes freely. It also assumes that H and a co-reactant's own species don't crowd the precursor's, though in DFT's layers they do. Many windows rest on that, so a note gives rev-vdW-DF2's value with shared crowding where it differs. Each cycle has its own list of steps, whose choice can change a carbon-bearing precursor's growth hundreds of times, and decide whether there is any. A full layer can jam, since a step's products need their whole size in it, which can give a false lack of growth. Growth can be very sensitive to those sizes: making one residue 7% smaller cut one cycle's a hundredfold, and giving fragments that differ only in H their own sizes, in place of one, moved some onsets by over 200 K, in several functionals alike. Growth counts as the film's where it's near its composition, the precursor doesn't go on depositing with its residues, and no one foreign solid stays favoured, with over one atom a nm² of its foreign elements on the face, through all the doses (in unlimited growth, the precursor's) of the last cycle, or of most of the last ones where they swing. One usually is after some dose, so a real film may be impure. Growth doesn't count as self-limited where a longer dose of the precursor, or of a co-reactant with Al or Zn, was found to raise the deposit steeply, to several layers. All four functionals put every checked deposition from a halide, a carbonyl or RuO4 too far uphill, by about half of its enthalpy's mean size, so a lack of growth, or etching, may be false even where they agree. This model missed our pass mark against published processes (70% of each outcome right, and temperatures within 50 K, better than guessing their median and 75% in order). So did an earlier version, whose cases guided its changes. It ran at its own doses, on flat faces, and is fitted to no case, but wasn't built blind to any. Growth counted, self-limited or not, at any temperature that the paper tried, unless one foreign solid stayed favoured. The figures are rev-vdW-DF2's. Its new cases are too few for a pass. Of 6 processes that grew the metal, it grew it in 3, but all of those are just old cases with one more dose. In 6 that grew an oxide or a nitride, it grew no metal, but nothing else either. For 7 precursors, its temperatures of decomposition were a mean 219 K from the published ones (42% of the absolute temperature; +162 K with its sign), or 120 K (23%; +40 K) if their carbon can become graphite, against 85 K for guessing their median. Many of the published ones are only upper bounds, and one is disputed. On the old cases, which are no test of the changes, it grew the metal in 19 of the 24 that did (RPBE in 4, and rev-vdW-DF2 in 2 if every adsorbate crowds every other), and wrongly in 3 of the 11 that didn't. It was off by 78 K (16%; +58 K) in 18 lowest reported temperatures of growth, against 47 K for guessing, and by 267 K (50%; +255 K) in 8 of decomposition, or 126 K (24%; +37 K) with graphite, against 86 K. Temperatures outside 50 to 650 °C count as those ends, and without graphite 9 of the 15 precursors didn't decompose below 650 °C. Most of the processes that grew the metal burn the ligands of Ru, Rh or Ir, and none confirms the model's growth from a chloride, or of a silicide or an aluminide. The model also missed our pass mark on published processes for Co, Cu, Ni, Pt, W and four nitrides, with no silicide or aluminide among them. They were listed beforehand, but the model was then changed after runs on closely related cycles, and a few weren't calculated. In rev-vdW-DF2 it grew the metal in 13 of 15 that did (7 if every adsorbate crowds every other, and 4 in RPBE), though two of those were only a Cu precursor's own decomposition. The count stayed at 13 until more of nitrogen's steps were added, which made it 14, but that came after these results had been seen, so the gain is no test. It grew the metal in just 2 of 12 more that had been set aside as poorer tests. It grew a conducting nitride in 2 of 10 that did, and only from 450 °C. Of 28 that gave an oxide, another nitride or nothing, it wrongly grew the conductor in 11 (4 with that crowding), and nothing in 14. With O₂ or O₃ as the only co-reactant, all 12 processes of Co, Cu, Ni and W really gave oxides, but it gave the metal in 7. It was off by a mean 122 K (23% of the absolute temperature; +89 K with its sign) in 11 lowest reported temperatures of growth, most of all on the nitrides, against 79 K for guessing their median. In 11 temperatures of decomposition, many only bounds and none on Cu or Ni, it was off by 264 K (51%; +264 K), or 135 K (26%; +84 K) with graphite, against 66 K. Those figures count as 650 °C the 2 that didn't grow below that, and the 7 that didn't decompose (1 with graphite)."], "members": [{"member": "CH3OH", "note": "As the precursor lands, a ligand already lets go of much of its hold on the metal, so its binding includes that, and its first barriers aren't those of the whole molecule. Whether a search finds such a form is partly chance, and can make similar precursors' binding differ by over 2 eV. The precursor's carbon has no sink in the model's main runs, so any that stays shuts the face, and limits the growth by assumption. A lack of deposition by the precursor alone, or a window's upper end, is therefore no sign that it's stable. In the other limit, if its carbon can also become graphite with no barrier, which may be too easy, the precursor alone first goes on depositing at 150 °C in rev-vdW-DF2. Only bare C atoms and chains become graphite, so any other fragments can jam the face, and delay that by over 100 K.", "rev-vdW-DF2": 0.0, "r²SCAN+rVV10": 0.0, "optB88-vdW": 0.0, "RPBE": 0.0}, {"member": "H2", "note": "As the precursor lands, a ligand already lets go of much of its hold on the metal, so its binding includes that, and its first barriers aren't those of the whole molecule. Whether a search finds such a form is partly chance, and can make similar precursors' binding differ by over 2 eV. The precursor's carbon has no sink in the model's main runs, so any that stays shuts the face, and limits the growth by assumption. A lack of deposition by the precursor alone, or a window's upper end, is therefore no sign that it's stable. In the other limit, if its carbon can also become graphite with no barrier, which may be too easy, the precursor alone first goes on depositing at 150 °C in rev-vdW-DF2. Only bare C atoms and chains become graphite, so any other fragments can jam the face, and delay that by over 100 K.", "rev-vdW-DF2": 0.0, "r²SCAN+rVV10": 0.0, "optB88-vdW": 0.0, "RPBE": 0.0}, {"member": "H2O", "note": "With shared crowding, 0 K. The precursor's own deposition leaves 0 K of rev-vdW-DF2's window if its carbon can also become graphite with no barrier. At 375 °C rev-vdW-DF2 favours solid C after Mo(CH2CHCH2)Cp(CO)2, by 0.48 eV an atom; and MoO2 after H2O, by 0.63 eV an atom. The model keeps such atoms on top, for another dose to remove, so a real film may be less pure, or that solid. As the precursor lands, a ligand already lets go of much of its hold on the metal, so its binding includes that, and its first barriers aren't those of the whole molecule. Whether a search finds such a form is partly chance, and can make similar precursors' binding differ by over 2 eV. The precursor's carbon has no sink in the model's main runs, so any that stays shuts the face, and limits the growth by assumption. A lack of deposition by the precursor alone, or a window's upper end, is therefore no sign that it's stable. In the other limit, if its carbon can also become graphite with no barrier, which may be too easy, the precursor alone first goes on depositing at 150 °C in rev-vdW-DF2. Only bare C atoms and chains become graphite, so any other fragments can jam the face, and delay that by over 100 K. At 150 to 200 °C in rev-vdW-DF2; 175 to 225 °C in r²SCAN+rVV10; 175 °C in optB88-vdW the cycles don't settle, but swing, and their mean is given. Such swings need the model's uniform layer, and may not be real. Near or below the simulated amounts of O*, DFT's layers rebuild the face or react, so their saturation is unsure, and a real face may go on reacting.", "rev-vdW-DF2": 100.0, "r²SCAN+rVV10": 50.0, "optB88-vdW": 100.0, "RPBE": 150.0}, {"member": "HCOOH", "note": "As the precursor lands, a ligand already lets go of much of its hold on the metal, so its binding includes that, and its first barriers aren't those of the whole molecule. Whether a search finds such a form is partly chance, and can make similar precursors' binding differ by over 2 eV. The precursor's carbon has no sink in the model's main runs, so any that stays shuts the face, and limits the growth by assumption. A lack of deposition by the precursor alone, or a window's upper end, is therefore no sign that it's stable. In the other limit, if its carbon can also become graphite with no barrier, which may be too easy, the precursor alone first goes on depositing at 150 °C in rev-vdW-DF2. Only bare C atoms and chains become graphite, so any other fragments can jam the face, and delay that by over 100 K. At 175 to 200 °C in rev-vdW-DF2; 200 to 275 °C in r²SCAN+rVV10; 175 °C in optB88-vdW the cycles don't settle, but swing, and their mean is given. Such swings need the model's uniform layer, and may not be real. Near or below the simulated amounts of O*, DFT's layers rebuild the face or react, so their saturation is unsure, and a real face may go on reacting.", "rev-vdW-DF2": 0.0, "r²SCAN+rVV10": 0.0, "optB88-vdW": 0.0, "RPBE": 25.0}, {"member": "N2H4", "note": "As the precursor lands, a ligand already lets go of much of its hold on the metal, so its binding includes that, and its first barriers aren't those of the whole molecule. Whether a search finds such a form is partly chance, and can make similar precursors' binding differ by over 2 eV. The precursor's carbon has no sink in the model's main runs, so any that stays shuts the face, and limits the growth by assumption. A lack of deposition by the precursor alone, or a window's upper end, is therefore no sign that it's stable. In the other limit, if its carbon can also become graphite with no barrier, which may be too easy, the precursor alone first goes on depositing at 150 °C in rev-vdW-DF2. Only bare C atoms and chains become graphite, so any other fragments can jam the face, and delay that by over 100 K. Near or below the simulated amounts of N*, DFT's layers rebuild the face or react, so their saturation is unsure, and a real face may go on reacting.", "rev-vdW-DF2": 0.0, "r²SCAN+rVV10": 0.0, "optB88-vdW": 0.0, "RPBE": 0.0}, {"member": "NH3", "note": "As the precursor lands, a ligand already lets go of much of its hold on the metal, so its binding includes that, and its first barriers aren't those of the whole molecule. Whether a search finds such a form is partly chance, and can make similar precursors' binding differ by over 2 eV. The precursor's carbon has no sink in the model's main runs, so any that stays shuts the face, and limits the growth by assumption. A lack of deposition by the precursor alone, or a window's upper end, is therefore no sign that it's stable. In the other limit, if its carbon can also become graphite with no barrier, which may be too easy, the precursor alone first goes on depositing at 150 °C in rev-vdW-DF2. Only bare C atoms and chains become graphite, so any other fragments can jam the face, and delay that by over 100 K. Near or below the simulated amounts of N*, DFT's layers rebuild the face or react, so their saturation is unsure, and a real face may go on reacting.", "rev-vdW-DF2": 0.0, "r²SCAN+rVV10": 0.0, "optB88-vdW": 0.0, "RPBE": 0.0}, {"member": "O2", "note": "With shared crowding, 0 K. The precursor's own deposition leaves 0 K of rev-vdW-DF2's window if its carbon can also become graphite with no barrier. At 350 °C rev-vdW-DF2 favours solid C after Mo(CH2CHCH2)Cp(CO)2, by 0.54 eV an atom; and MoO2 after O2, by 1.55 eV an atom. The model keeps such atoms on top, for another dose to remove, so a real film may be less pure, or that solid. With O2 or O3 alone, all 12 checked published processes of Co, Cu, Ni and W gave oxides, which can't grow in these cycles, so the growth of metallic Mo is probably false. As the precursor lands, a ligand already lets go of much of its hold on the metal, so its binding includes that, and its first barriers aren't those of the whole molecule. Whether a search finds such a form is partly chance, and can make similar precursors' binding differ by over 2 eV. The precursor's carbon has no sink in the model's main runs, so any that stays shuts the face, and limits the growth by assumption. A lack of deposition by the precursor alone, or a window's upper end, is therefore no sign that it's stable. In the other limit, if its carbon can also become graphite with no barrier, which may be too easy, the precursor alone first goes on depositing at 150 °C in rev-vdW-DF2. Only bare C atoms and chains become graphite, so any other fragments can jam the face, and delay that by over 100 K. MoO3 leaves as fast as its vapour pressure in the model allows at 625 to 650 °C in rev-vdW-DF2; 300 to 375 °C in RPBE. That rate is an upper bound, and the pressure can be several powers of ten off, so any etching, onset or end of growth there is unsure. Up to 400 °C the film is etched as MoO3 in only some functionals (375 to 400 °C in RPBE), so that may be their error. At 375 °C that gas's vapour pressure is about 1e-15 Pa in rev-vdW-DF2, 1e-18 Pa in r²SCAN+rVV10, 1e-16 Pa in optB88-vdW and 1e-4 Pa in RPBE. Near or below the simulated amounts of O*, DFT's layers rebuild the face or react, so their saturation is unsure, and a real face may go on reacting.", "rev-vdW-DF2": 125.0, "r²SCAN+rVV10": 75.0, "optB88-vdW": 75.0, "RPBE": 75.0}, {"member": "O2 and then H2", "note": "With shared crowding, 0 K. The precursor's own deposition leaves 0 K of rev-vdW-DF2's window if its carbon can also become graphite with no barrier. At 350 °C rev-vdW-DF2 favours solid C after Mo(CH2CHCH2)Cp(CO)2, by 0.54 eV an atom; and MoO2 after O2, by 1.55 eV an atom. The model keeps such atoms on top, for another dose to remove, so a real film may be less pure, or that solid. As the precursor lands, a ligand already lets go of much of its hold on the metal, so its binding includes that, and its first barriers aren't those of the whole molecule. Whether a search finds such a form is partly chance, and can make similar precursors' binding differ by over 2 eV. The precursor's carbon has no sink in the model's main runs, so any that stays shuts the face, and limits the growth by assumption. A lack of deposition by the precursor alone, or a window's upper end, is therefore no sign that it's stable. In the other limit, if its carbon can also become graphite with no barrier, which may be too easy, the precursor alone first goes on depositing at 150 °C in rev-vdW-DF2. Only bare C atoms and chains become graphite, so any other fragments can jam the face, and delay that by over 100 K. MoO3 leaves as fast as its vapour pressure in the model allows at 625 to 650 °C in rev-vdW-DF2; 300 to 375 °C in RPBE. That rate is an upper bound, and the pressure can be several powers of ten off, so any etching, onset or end of growth there is unsure. At 325 °C in RPBE the cycles don't settle, but swing, and their mean is given. Such swings need the model's uniform layer, and may not be real. Up to 400 °C the film is etched as MoO3 in only some functionals (350 to 400 °C in RPBE), so that may be their error. At 350 °C that gas's vapour pressure is about 1e-16 Pa in rev-vdW-DF2, 1e-20 Pa in r²SCAN+rVV10, 1e-17 Pa in optB88-vdW and 1e-5 Pa in RPBE. Near or below the simulated amounts of O*, DFT's layers rebuild the face or react, so their saturation is unsure, and a real face may go on reacting.", "rev-vdW-DF2": 125.0, "r²SCAN+rVV10": 75.0, "optB88-vdW": 75.0, "RPBE": 50.0}, {"member": "O3", "note": "With shared crowding, 0 K. The precursor's own deposition leaves 0 K of rev-vdW-DF2's window if its carbon can also become graphite with no barrier. At 350 °C rev-vdW-DF2 favours solid C after Mo(CH2CHCH2)Cp(CO)2, by 0.54 eV an atom; and MoO2 after O3, by 1.56 eV an atom. The model keeps such atoms on top, for another dose to remove, so a real film may be less pure, or that solid. With O2 or O3 alone, all 12 checked published processes of Co, Cu, Ni and W gave oxides, which can't grow in these cycles, so the growth of metallic Mo is probably false. As the precursor lands, a ligand already lets go of much of its hold on the metal, so its binding includes that, and its first barriers aren't those of the whole molecule. Whether a search finds such a form is partly chance, and can make similar precursors' binding differ by over 2 eV. The precursor's carbon has no sink in the model's main runs, so any that stays shuts the face, and limits the growth by assumption. A lack of deposition by the precursor alone, or a window's upper end, is therefore no sign that it's stable. In the other limit, if its carbon can also become graphite with no barrier, which may be too easy, the precursor alone first goes on depositing at 150 °C in rev-vdW-DF2. Only bare C atoms and chains become graphite, so any other fragments can jam the face, and delay that by over 100 K. MoO3 leaves as fast as its vapour pressure in the model allows at 625 to 650 °C in rev-vdW-DF2; 300 to 375 °C in RPBE. That rate is an upper bound, and the pressure can be several powers of ten off, so any etching, onset or end of growth there is unsure. Up to 400 °C the film is etched as MoO3 in only some functionals (375 to 400 °C in RPBE), so that may be their error. At 375 °C that gas's vapour pressure is about 1e-15 Pa in rev-vdW-DF2, 1e-18 Pa in r²SCAN+rVV10, 1e-16 Pa in optB88-vdW and 1e-4 Pa in RPBE. Near or below the simulated amounts of O*, DFT's layers rebuild the face or react, so their saturation is unsure, and a real face may go on reacting.", "rev-vdW-DF2": 125.0, "r²SCAN+rVV10": 75.0, "optB88-vdW": 75.0, "RPBE": 75.0}, {"member": "O3 and then H2", "note": "With shared crowding, 0 K. The precursor's own deposition leaves 0 K of rev-vdW-DF2's window if its carbon can also become graphite with no barrier. At 350 °C rev-vdW-DF2 favours solid C after Mo(CH2CHCH2)Cp(CO)2, by 0.54 eV an atom; and MoO2 after O3, by 1.56 eV an atom. The model keeps such atoms on top, for another dose to remove, so a real film may be less pure, or that solid. As the precursor lands, a ligand already lets go of much of its hold on the metal, so its binding includes that, and its first barriers aren't those of the whole molecule. Whether a search finds such a form is partly chance, and can make similar precursors' binding differ by over 2 eV. The precursor's carbon has no sink in the model's main runs, so any that stays shuts the face, and limits the growth by assumption. A lack of deposition by the precursor alone, or a window's upper end, is therefore no sign that it's stable. In the other limit, if its carbon can also become graphite with no barrier, which may be too easy, the precursor alone first goes on depositing at 150 °C in rev-vdW-DF2. Only bare C atoms and chains become graphite, so any other fragments can jam the face, and delay that by over 100 K. MoO3 leaves as fast as its vapour pressure in the model allows at 625 to 650 °C in rev-vdW-DF2; 300 to 375 °C in RPBE. That rate is an upper bound, and the pressure can be several powers of ten off, so any etching, onset or end of growth there is unsure. At 325 °C in RPBE the cycles don't settle, but swing, and their mean is given. Such swings need the model's uniform layer, and may not be real. Up to 400 °C the film is etched as MoO3 in only some functionals (350 to 400 °C in RPBE), so that may be their error. At 350 °C that gas's vapour pressure is about 1e-16 Pa in rev-vdW-DF2, 1e-20 Pa in r²SCAN+rVV10, 1e-17 Pa in optB88-vdW and 1e-5 Pa in RPBE. Near or below the simulated amounts of O*, DFT's layers rebuild the face or react, so their saturation is unsure, and a real face may go on reacting.", "rev-vdW-DF2": 125.0, "r²SCAN+rVV10": 75.0, "optB88-vdW": 75.0, "RPBE": 50.0}], "agreement": {"margin": 25.0, "all methods but RPBE": {"on_each_member's_sign": {"agree": 5, "disagree": 0, "too_close_to_tell": 5}, "on_each_pair's_order": {"agree": 25, "disagree": 0, "too_close_to_tell": 20}}, "all methods": {"on_each_member's_sign": {"agree": 5, "disagree": 0, "too_close_to_tell": 5}, "on_each_pair's_order": {"agree": 23, "disagree": 0, "too_close_to_tell": 22}}, "r²SCAN+rVV10 against rev-vdW-DF2": {"on_each_member's_sign": {"agree": 5, "disagree": 0, "too_close_to_tell": 5}, "on_each_pair's_order": {"agree": 25, "disagree": 0, "too_close_to_tell": 20}, "mean_difference": -25.0, "mean_absolute_difference_as_percent_of_the_mean_size": 41.7, "mean_absolute_difference_in_changes_between_members_as_percent_of_their_mean_size": 40.3}, "optB88-vdW against rev-vdW-DF2": {"on_each_member's_sign": {"agree": 5, "disagree": 0, "too_close_to_tell": 5}, "on_each_pair's_order": {"agree": 25, "disagree": 0, "too_close_to_tell": 20}, "mean_difference": -20.0, "mean_absolute_difference_as_percent_of_the_mean_size": 33.3, "mean_absolute_difference_in_changes_between_members_as_percent_of_their_mean_size": 38.7}, "RPBE against rev-vdW-DF2": {"on_each_member's_sign": {"agree": 5, "disagree": 0, "too_close_to_tell": 5}, "on_each_pair's_order": {"agree": 23, "disagree": 0, "too_close_to_tell": 22}, "mean_difference": -17.5, "mean_absolute_difference_as_percent_of_the_mean_size": 54.2, "mean_absolute_difference_in_changes_between_members_as_percent_of_their_mean_size": 71.8}}}]}